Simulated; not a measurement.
{"material": "P6₃/mmc WS₂(0001) on P4/nmm PrOI(001)", "family": "junctions of semiconductors and insulators", "design": {"substrate": "PrOI", "film": "WS2", "fit": 1}, "method": "One abrupt interface between two stoichiometric slabs in vacuum, at 0 K, with the film strained to the substrate. Indices are on the axes of each space group's standard setting. Each crystal was relaxed beforehand in r²SCAN+rVV10 in VASP. The learned potential PET-MAD ranked its faces and endings, and with D3 chose the arrangement, and but for magnetic metals and some other magnets set the film's thinning and inner displacements and each slab's far face, which DFT holds as they are. r²SCAN+rVV10 in our DFT code (PAW, 480 eV, dipole correction) relaxed up to 6 Å on each side of the interface, and the same atoms of each slab alone, for up to three pairs of endings. The values are those of the pair with the highest work of separation less the cost of its two cuts, which is the potential's less what the bare slabs gain in DFT. Band edges are those of the unstrained bulk crystals in HSE06, plus any spin–orbit shift from r²SCAN in VASP, lined up by the atoms' potentials in each slab's middle, and followed to the interface along any field there.", "check_against_measurements": {"summary": "The valence offsets were compared with published measurements on 103 pairs, whatever face was measured, and the conduction offsets on 40, many of them derived from measured gaps. They were 0.91 and 0.93 eV off (root mean square). Half of the valence offsets were within 0.38 eV, but 19 missed by over 1 eV, and the worst by 3.9 eV. Sorted afterwards, those with a face that is said to be made neutral by a partly filled plane, or with a warning of a field, did no better than predicting no change, and those with a gap of over 6 eV were about 1.2 eV off. The work and the dipole are unchecked. About a fifth of the library was added after this comparison: most of its magnets, ordered alloys and semimetals, every crystal of over 24 atoms, and those with Pr, Nd or a noble gas.", "properties": {"valence offset": {"bar": "missed, with a mean error in a change of 0.92 eV, against a bar of 0.35 and 1.76 for predicting no change", "least_change_taken_as_resolved": "0.95 eV"}, "conduction offset": {"bar": "missed, with a mean error in a change of 0.70 eV, against a bar of 0.35 and 1.42 for predicting no change", "least_change_taken_as_resolved": "0.95 eV"}}}, "warnings": ["The 4f electrons of Pr are held in the core, as for a trivalent atom, by pslibrary's PAW files with an added f projector that was set by agreement with VASP.", "In real PrOI, 4f levels can lie inside this gap, which may then be narrower by over 1 eV, with a higher valence edge, and neither code has them.", "Nothing tests how far the two crystals would react in time, or whether this interface could be grown. Other faces, endings or oxygen contents can give very different values."], "caution": "Some of these results are doubtful; see the notes after them.", "substrate": {"formula": "PrOI", "space_group": "P4/nmm", "lattice_lengths_A": [4.105, 4.105, 9.232], "face": "(001)", "cells_in_the_ending": 1, "outer_planes_before_relaxing": "I, Pr at 1.9 Å", "on_the_relaxed_bare_face": "each element's outermost atom lies at a depth of 0.0 Å for I, 1.9 Å for Pr and 3.1 Å for O", "hse06_gap_eV": 4.32, "r2scan_rvv10_gap_without_spin_orbit_coupling_eV": 4.03, "spin_orbit_coupling_included": true, "bare_ionisation_energy_eV": 6.76, "bare_electron_affinity_eV": 2.43}, "film": {"formula": "WS2", "space_group": "P6_3/mmc", "lattice_lengths_A": [3.167, 3.167, 12.419], "face": "(0001)", "cells_in_the_ending": 1, "outer_planes_before_relaxing": "S, W at 1.6 Å", "on_the_relaxed_bare_face": "each element's outermost atom lies at a depth of 0.0 Å for S and 1.6 Å for W", "note": "The lattice lengths are the unstrained crystal's, and the bare levels the strained film's.", "hse06_gap_eV": 1.5, "r2scan_rvv10_gap_without_spin_orbit_coupling_eV": 1.11, "spin_orbit_coupling_included": true, "bare_ionisation_energy_eV": 5.35, "bare_electron_affinity_eV": 3.85}, "fit": "12 cells of WS₂(0001) on 6 of PrOI(001), with [11-20] along [120], in 101.1 Å² and 216 atoms; the film is strained by +1.9% and −4.9% in the plane and +1.5% along its normal", "values": {"valence_offset_eV": 1.48, "conduction_offset_eV": -1.34, "work_of_separation_J_per_m2": 0.24, "shortest_distance_across_A": 3.63, "interface_dipole_eV": 0.08, "alignment": "straddling (type I), with the lower conduction edge in WS₂ and the higher valence edge in WS₂"}, "standard_errors": {}, "definitions": {"valence_offset_eV": "The film's valence edge less the substrate's.", "conduction_offset_eV": "The film's conduction edge less the substrate's.", "work_of_separation_J_per_m2": "The energy to part the interface into two relaxed slabs, with the film still strained.", "shortest_distance_across_A": "The shortest distance between an atom of the substrate and one of the film.", "interface_dipole_eV": "How far joining raises the film's levels against the substrate's, from where a common vacuum level puts them."}, "search": ["the learned potential PET-MAD, with D3's dispersion, relaxed 32 placings, and has a work of separation of 0.26 J/m² for this one", "PrOI ends, before relaxing and in one cell of its face, in I, Pr at 1.9 Å", "WS₂ ends, before relaxing and in one cell of its face, in S, W at 1.6 Å", "the potential has no spin, and was given La in place of Pr"], "other_endings": [], "bonding": "shortest distance across 3.63 Å (S–I, the film's atom first); contacts within 1.17 times their covalent radii and 0.7 Å of both atoms' shortest: none", "structure": {"cell_A": [[4.105, 8.209, 0.0], [-8.209, 8.209, 0.0], [0.0, 0.0, 56.0]], "symbols": "I Pr O O Pr I I Pr O O Pr I I Pr O O Pr I I Pr O O Pr I I Pr O O Pr I I Pr O O Pr I I Pr O O Pr I I Pr O O Pr I I Pr O O Pr I I Pr O O Pr I I Pr O O Pr I I Pr O O Pr I S W S S W S S W S S W S S W S S W S S W S S W S S W S S W S S W S S W S S W S S W S S W S S W S S W S S W S S W S S W S S W S S W S S W S S W S S W S S W S S W S S W S S W S S W S S W S S W S S W S S W S S W S S W S S W S S W S S W S S W S S W S S W S S W S S W S S W S S W S S W S S W S", "substrate_atoms": 72, "positions_from_the_learned_potential_A": [[-2.05, 4.1, 7.56], [-4.1, 6.15, 9.5], [-4.1, 4.1, 10.71], [-2.05, 6.15, 10.71], [-2.05, 4.1, 11.92], [-4.1, 6.16, 13.8], [-2.05, 4.1, 16.93], [-4.1, 6.16, 18.8], [-4.1, 4.11, 20.02], [-2.05, 6.16, 20.02], [-2.05, 4.11, 21.23], [-4.11, 6.16, 23.15], [-2.05, 8.21, 7.56], [-4.1, 10.26, 9.5], [-4.1, 8.21, 10.71], [-2.05, 10.26, 10.71], [-2.05, 8.21, 11.92], [-4.1, 10.26, 13.8], [-2.05, 8.21, 16.93], [-4.1, 10.26, 18.8], [-4.1, 8.21, 20.02], [-2.05, 10.26, 20.02], [-2.05, 8.21, 21.22], [-4.11, 10.26, 23.12], [-2.05, 12.31, 7.56], [-4.1, 14.36, 9.5], [-4.1, 12.31, 10.71], [-2.05, 14.36, 10.71], [-2.05, 12.31, 11.92], [-4.1, 14.37, 13.8], [-2.05, 12.31, 16.93], [-4.1, 14.37, 18.8], [-4.1, 12.31, 20.02], [-2.05, 14.36, 20.02], [-2.05, 12.32, 21.23], [-4.1, 14.36, 23.15], [-6.15, 8.21, 7.56], [0.0, 2.05, 9.5], [-8.2, 8.21, 10.71], [-6.15, 10.26, 10.71], [-6.16, 8.21, 11.92], [-0.0, 2.05, 13.8], [-6.16, 8.21, 16.93], [-0.0, 2.05, 18.8], [-8.21, 8.21, 20.02], [-6.16, 10.26, 20.02], [-6.16, 8.21, 21.23], [-0.01, 2.05, 23.15], [-6.15, 12.31, 7.56], [0.0, 6.15, 9.5], [0.0, 4.1, 10.71], [2.06, 6.15, 10.71], [2.05, 4.1, 11.92], [-0.0, 6.16, 13.8], [2.05, 4.1, 16.93], [-0.0, 6.16, 18.8], [0.0, 4.11, 20.02], [2.06, 6.16, 20.02], [2.05, 4.11, 21.23], [0.0, 6.16, 23.15], [2.05, 8.21, 7.56], [0.0, 10.26, 9.5], [0.0, 8.21, 10.71], [2.06, 10.26, 10.71], [2.05, 8.21, 11.92], [0.0, 10.26, 13.8], [2.05, 8.21, 16.93], [0.0, 10.26, 18.8], [0.0, 8.21, 20.02], [-2.05, 2.05, 20.02], [2.05, 8.21, 21.23], [0.02, 10.26, 23.14], [-2.02, 3.99, 48.44], [-2.15, 5.81, 46.86], [-2.02, 4.0, 45.28], [-2.2, 5.77, 42.24], [-2.07, 3.96, 40.66], [-2.2, 5.77, 39.08], [-2.07, 3.96, 35.94], [-2.2, 5.77, 34.36], [-2.07, 3.95, 32.78], [-3.58, 4.92, 29.78], [0.66, 11.32, 28.21], [-3.57, 4.92, 26.62], [-3.73, 6.73, 48.44], [-3.86, 8.54, 46.86], [-3.73, 6.73, 45.28], [-3.91, 8.51, 42.24], [-3.78, 6.69, 40.66], [-3.91, 8.51, 39.08], [-3.78, 6.69, 35.94], [-3.91, 8.51, 34.36], [-3.78, 6.69, 32.78], [-5.29, 7.66, 29.78], [-5.15, 5.84, 28.2], [-5.28, 7.66, 26.62], [-5.44, 9.47, 48.44], [-5.57, 11.28, 46.86], [-5.44, 9.47, 45.28], [-5.62, 11.24, 42.24], [-5.49, 9.43, 40.66], [-5.62, 11.24, 39.08], [-5.49, 9.43, 35.94], [-5.62, 11.24, 34.36], [-5.49, 9.43, 32.78], [-7.0, 10.39, 29.78], [-6.86, 8.58, 28.2], [-6.99, 10.4, 26.63], [1.06, 3.99, 48.44], [0.93, 5.81, 46.86], [1.06, 4.0, 45.28], [0.88, 5.77, 42.24], [1.01, 3.96, 40.66], [0.88, 5.77, 39.08], [1.01, 3.96, 35.94], [0.87, 5.77, 34.36], [1.01, 3.95, 32.78], [-0.5, 4.92, 29.77], [-0.36, 3.1, 28.2], [-0.49, 4.92, 26.62], [0.72, 9.47, 48.44], [0.59, 11.28, 46.86], [0.72, 9.47, 45.28], [0.54, 11.24, 42.24], [0.67, 9.43, 40.66], [0.53, 11.24, 39.08], [0.66, 9.43, 35.94], [0.53, 11.24, 34.36], [0.66, 9.43, 32.78], [-0.84, 10.39, 29.78], [-0.71, 8.58, 28.2], [-0.84, 10.4, 26.63], [-0.99, 12.2, 48.44], [-5.23, 5.81, 46.86], [-0.99, 12.2, 45.28], [-5.28, 5.77, 42.24], [-1.04, 12.17, 40.66], [-5.28, 5.77, 39.08], [-1.05, 12.16, 35.94], [-5.28, 5.77, 34.36], [-1.05, 12.16, 32.78], [-2.55, 13.14, 29.78], [-2.42, 11.32, 28.21], [-2.54, 13.13, 26.62], [-2.7, 14.94, 48.44], [-6.94, 8.54, 46.86], [-2.7, 14.94, 45.28], [-6.99, 8.51, 42.24], [-2.75, 14.9, 40.66], [-6.99, 8.51, 39.08], [-2.76, 14.9, 35.94], [-6.99, 8.51, 34.36], [-2.76, 14.9, 32.78], [-4.26, 15.87, 29.77], [-4.13, 14.05, 28.2], [-4.26, 15.87, 26.62], [-0.31, 1.26, 48.44], [-0.44, 3.07, 46.86], [-0.31, 1.26, 45.28], [-0.49, 3.03, 42.24], [-0.36, 1.22, 40.66], [-0.49, 3.03, 39.08], [-0.36, 1.22, 35.94], [-0.49, 3.03, 34.36], [-0.36, 1.22, 32.78], [-1.86, 2.18, 29.78], [2.37, 8.58, 28.2], [-1.86, 2.19, 26.62], [-0.65, 6.73, 48.44], [-0.78, 8.54, 46.86], [-0.65, 6.73, 45.28], [-0.83, 8.51, 42.24], [-0.7, 6.69, 40.66], [-0.83, 8.51, 39.08], [-0.7, 6.69, 35.94], [-0.84, 8.51, 34.36], [-0.7, 6.69, 32.78], [-2.21, 7.66, 29.78], [-2.07, 5.84, 28.2], [-2.2, 7.66, 26.61], [-2.36, 9.47, 48.44], [-2.49, 11.28, 46.86], [-2.36, 9.47, 45.28], [-2.54, 11.24, 42.24], [-2.41, 9.43, 40.66], [-2.54, 11.24, 39.08], [-2.42, 9.43, 35.94], [-2.55, 11.24, 34.36], [-2.41, 9.43, 32.78], [-3.92, 10.39, 29.79], [-3.78, 8.58, 28.2], [-3.91, 10.4, 26.64], [-4.07, 12.2, 48.44], [-4.2, 14.02, 46.86], [-4.07, 12.2, 45.28], [-4.25, 13.98, 42.24], [-4.12, 12.17, 40.66], [-4.26, 13.98, 39.08], [-4.13, 12.16, 35.94], [-4.26, 13.98, 34.36], [-4.12, 12.16, 32.78], [-5.63, 13.14, 29.78], [-5.5, 11.32, 28.21], [-5.62, 13.13, 26.62], [2.43, 6.73, 48.44], [2.3, 8.54, 46.86], [2.43, 6.73, 45.28], [2.25, 8.51, 42.24], [2.38, 6.69, 40.66], [2.24, 8.51, 39.08], [2.37, 6.69, 35.94], [2.24, 8.51, 34.36], [2.38, 6.69, 32.78], [0.87, 7.66, 29.77], [1.0, 5.84, 28.19], [0.87, 7.66, 26.62]], "relaxed_positions_A": [[-2.05, 4.1, 7.56], [-4.1, 6.15, 9.5], [-4.1, 4.1, 10.71], [-2.05, 6.15, 10.71], [-2.05, 4.1, 11.92], [-4.1, 6.16, 13.8], [-2.05, 4.1, 16.93], [-4.1, 6.16, 18.8], [-4.1, 4.11, 19.99], [-2.05, 6.16, 19.99], [-2.05, 4.1, 21.17], [-4.11, 6.16, 23.06], [-2.05, 8.21, 7.56], [-4.1, 10.26, 9.5], [-4.1, 8.21, 10.71], [-2.05, 10.26, 10.71], [-2.05, 8.21, 11.92], [-4.1, 10.26, 13.8], [-2.05, 8.21, 16.93], [-4.1, 10.26, 18.8], [-4.1, 8.21, 19.98], [-2.05, 10.26, 19.98], [-2.05, 8.21, 21.16], [-4.11, 10.26, 23.03], [-2.05, 12.31, 7.56], [-4.1, 14.36, 9.5], [-4.1, 12.31, 10.71], [-2.05, 14.36, 10.71], [-2.05, 12.31, 11.92], [-4.1, 14.37, 13.8], [-2.05, 12.31, 16.93], [-4.1, 14.37, 18.8], [-4.1, 12.31, 19.98], [-2.05, 14.37, 19.99], [-2.05, 12.32, 21.17], [-4.1, 14.36, 23.06], [-6.15, 8.21, 7.56], [0.0, 2.05, 9.5], [-8.2, 8.21, 10.71], [-6.15, 10.26, 10.71], [-6.16, 8.21, 11.92], [0.0, 2.05, 13.8], [-6.16, 8.21, 16.93], [0.0, 2.05, 18.8], [-8.21, 8.21, 19.99], [-6.16, 10.26, 19.98], [-6.16, 8.21, 21.17], [-0.01, 2.05, 23.05], [-6.15, 12.31, 7.56], [0.0, 6.15, 9.5], [0.0, 4.1, 10.71], [2.06, 6.15, 10.71], [2.05, 4.1, 11.92], [0.0, 6.16, 13.8], [2.05, 4.1, 16.93], [0.0, 6.16, 18.8], [-0.0, 4.11, 19.99], [2.05, 6.16, 19.99], [2.05, 4.11, 21.17], [0.0, 6.16, 23.05], [2.05, 8.21, 7.56], [0.0, 10.26, 9.5], [0.0, 8.21, 10.71], [2.06, 10.26, 10.71], [2.05, 8.21, 11.92], [0.0, 10.26, 13.8], [2.05, 8.21, 16.93], [0.0, 10.26, 18.8], [0.0, 8.21, 19.98], [-2.05, 2.05, 19.98], [2.05, 8.21, 21.17], [0.01, 10.26, 23.05], [-2.08, 3.96, 48.63], [-2.21, 5.78, 47.05], [-2.08, 3.97, 45.47], [-2.26, 5.74, 42.43], [-2.13, 3.93, 40.85], [-2.27, 5.74, 39.27], [-2.14, 3.93, 36.13], [-2.27, 5.74, 34.55], [-2.14, 3.93, 32.97], [-3.57, 4.92, 29.78], [0.67, 11.32, 28.21], [-3.57, 4.91, 26.62], [-3.8, 6.7, 48.63], [-3.93, 8.52, 47.05], [-3.79, 6.7, 45.47], [-3.98, 8.48, 42.43], [-3.84, 6.66, 40.85], [-3.98, 8.48, 39.27], [-3.85, 6.66, 36.13], [-3.98, 8.48, 34.55], [-3.85, 6.66, 32.97], [-5.28, 7.66, 29.78], [-5.15, 5.85, 28.2], [-5.28, 7.66, 26.62], [-5.51, 9.44, 48.63], [-5.64, 11.25, 47.05], [-5.5, 9.44, 45.47], [-5.69, 11.21, 42.43], [-5.55, 9.4, 40.85], [-5.69, 11.22, 39.27], [-5.56, 9.4, 36.13], [-5.69, 11.21, 34.55], [-5.56, 9.4, 32.97], [-6.99, 10.4, 29.79], [-6.86, 8.58, 28.21], [-6.99, 10.4, 26.63], [0.99, 3.96, 48.63], [0.86, 5.78, 47.05], [1.0, 3.97, 45.47], [0.81, 5.74, 42.43], [0.94, 3.93, 40.85], [0.81, 5.74, 39.27], [0.94, 3.93, 36.13], [0.81, 5.74, 34.55], [0.94, 3.93, 32.97], [-0.49, 4.92, 29.78], [-0.36, 3.11, 28.2], [-0.5, 4.92, 26.62], [0.65, 9.44, 48.63], [0.52, 11.25, 47.05], [0.66, 9.44, 45.47], [0.47, 11.21, 42.43], [0.6, 9.4, 40.85], [0.47, 11.22, 39.27], [0.6, 9.4, 36.13], [0.47, 11.21, 34.55], [0.6, 9.4, 32.97], [-0.83, 10.39, 29.79], [-0.7, 8.58, 28.2], [-0.85, 10.4, 26.64], [-1.06, 12.17, 48.63], [-5.29, 5.78, 47.05], [-1.05, 12.18, 45.47], [-5.34, 5.74, 42.43], [-1.11, 12.14, 40.85], [-5.35, 5.74, 39.27], [-1.11, 12.14, 36.13], [-5.35, 5.74, 34.55], [-1.11, 12.14, 32.97], [-2.55, 13.14, 29.78], [-2.41, 11.32, 28.22], [-2.54, 13.13, 26.62], [-2.77, 14.91, 48.63], [-7.0, 8.52, 47.05], [-2.77, 14.91, 45.47], [-7.05, 8.48, 42.43], [-2.82, 14.87, 40.85], [-7.06, 8.48, 39.27], [-2.82, 14.87, 36.13], [-7.06, 8.48, 34.55], [-2.82, 14.87, 32.97], [-4.26, 15.87, 29.78], [-4.12, 14.06, 28.2], [-4.26, 15.88, 26.62], [-0.37, 1.23, 48.63], [-0.5, 3.04, 47.05], [-0.37, 1.23, 45.47], [-0.55, 3.01, 42.43], [-0.42, 1.19, 40.85], [-0.56, 3.01, 39.27], [-0.43, 1.19, 36.13], [-0.56, 3.0, 34.55], [-0.43, 1.19, 32.97], [-1.86, 2.18, 29.79], [2.38, 8.58, 28.2], [-1.86, 2.19, 26.62], [-0.72, 6.7, 48.63], [-0.85, 8.52, 47.05], [-0.71, 6.7, 45.47], [-0.9, 8.48, 42.43], [-0.77, 6.66, 40.85], [-0.9, 8.48, 39.27], [-0.77, 6.66, 36.13], [-0.9, 8.48, 34.55], [-0.77, 6.66, 32.97], [-2.2, 7.66, 29.78], [-2.07, 5.84, 28.2], [-2.21, 7.66, 26.62], [-2.43, 9.44, 48.63], [-2.56, 11.25, 47.05], [-2.42, 9.44, 45.47], [-2.61, 11.21, 42.43], [-2.48, 9.4, 40.85], [-2.61, 11.22, 39.27], [-2.48, 9.4, 36.13], [-2.61, 11.21, 34.55], [-2.48, 9.4, 32.97], [-3.92, 10.39, 29.79], [-3.78, 8.58, 28.21], [-3.91, 10.4, 26.65], [-4.14, 12.17, 48.63], [-4.27, 13.99, 47.05], [-4.13, 12.18, 45.47], [-4.32, 13.95, 42.43], [-4.19, 12.14, 40.85], [-4.32, 13.95, 39.27], [-4.19, 12.14, 36.13], [-4.32, 13.95, 34.55], [-4.19, 12.14, 32.97], [-5.63, 13.14, 29.78], [-5.49, 11.32, 28.21], [-5.63, 13.13, 26.62], [2.36, 6.7, 48.63], [2.23, 8.52, 47.05], [2.37, 6.7, 45.47], [2.18, 8.48, 42.43], [2.31, 6.66, 40.85], [2.18, 8.48, 39.27], [2.31, 6.66, 36.13], [2.18, 8.48, 34.55], [2.31, 6.66, 32.97], [0.87, 7.66, 29.78], [1.01, 5.85, 28.2], [0.87, 7.66, 26.62]], "largest_force_eV_per_A": 0.032}, "notes_on_the_results": {"warnings": ["The joined cell has rearranged, moving an atom of S in WS₂ by 1.6 Å, and another search could end elsewhere.", "Alone, the slab of WS₂ has rearranged, moving an atom of S by 1.6 Å, much as in the joined cell. Its bare levels are that slab's, and the work is measured against it."]}, "run_times": ["structure search with the learned potential PET-MAD and D3 (216 atoms): 276 s on 16 vCPUs (AMD EPYC).", "r²SCAN+rVV10 potentials and edges of a bulk crystal in our DFT code, 2 runs (6 atoms): 7 to 8 s each on 16 vCPUs (AMD EPYC, Intel Xeon).", "HSE06 band edges of a bulk crystal in our DFT code (6 atoms): 26 s on 16 vCPUs (AMD EPYC).", "HSE06 band edges of a bulk crystal in our DFT code (6 atoms): 10 s on 16 vCPUs (AMD EPYC).", "r²SCAN+rVV10 relaxation of a slab in our DFT code, 3 runs (72 to 216 atoms): 125 to 662 s each on 16 vCPUs (Intel Xeon).", "r²SCAN+rVV10 single point of a slab in our DFT code, 3 runs (72 to 216 atoms): 46 to 528 s each on 16 vCPUs (Intel Xeon)."]}